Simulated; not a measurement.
{"series": "Adsorption of H2O on bixbyite Y₂O₃(111)", "what_changes": "how the surface is ended", "about": "These values are gathered from the members' own records, and the series may have further members that aren't given here. A pair of members is compared in the methods that have both. The methods disagree on it if two put it in opposite orders, each by more than any stated margin, and it's otherwise too close to tell if one is within that margin. Signs are counted likewise. A percentage is null where the mean size is within the margin. Agreement between methods doesn't show that they're right.", "quantities": [{"quantity": "adsorption energy, in eV", "methods_and_checks": ["Plane-wave PAW DFT, with one adsorbate in a periodic slab's cell. A learned potential proposed the poses, r²SCAN+rVV10 relaxed the best, and the other functionals took its lowest structure, which they relaxed again on metals and left as it was elsewhere, so another form may be lower in them. Each value is for the lowest structure found in which the adsorbate stays whole, counted from the clean slab and the free adsorbate, and is negative for binding. A member that reacted in every start, or in effect in its lowest structure, is missing. Reactions weren't searched for and no barrier was calculated, so a member with no remark on a lower product may be only metastable too. Members can also differ in their cell, as each one's coverage shows, and unlike surfaces in their slab's thickness and in how fully they're ended."], "members": [{"member": "bare bixbyite Y₂O₃(111)", "note": "0.5 per nm²; O bonded to the surface's Y at 2.46 Å, hydrogen-bonded; the search also met a lower product of a reaction, at -2.46 eV in r²SCAN+rVV10", "r²SCAN+rVV10": -1.03, "rev-vdW-DF2": -0.93, "RPBE-D3": -0.81, "HSE06-D3": -0.99, "ωB97M-V": -0.99}, {"member": "fluorinated bixbyite Y₂O₃(111), with 3.1 bridging F per nm²", "note": "0.5 per nm²; O bonded to the surface's Y at 2.42 Å, hydrogen-bonded; its class is unchecked against measurements", "r²SCAN+rVV10": -1.1, "rev-vdW-DF2": -1.01, "RPBE-D3": -0.94, "HSE06-D3": -1.12, "ωB97M-V": -1.07}, {"member": "fluorinated bixbyite Y₂O₃(111), with 9.3 F per nm²", "note": "0.5 per nm²; O bonded to the surface's Y at 2.46 Å, hydrogen-bonded; its class is unchecked against measurements", "r²SCAN+rVV10": -0.88, "rev-vdW-DF2": -0.77, "RPBE-D3": -0.72, "HSE06-D3": -0.82, "ωB97M-V": -0.87}, {"member": "hydroxylated bixbyite Y₂O₃(111), with 3.1 bridging OH per nm²", "note": "0.5 per nm²; O bonded to the surface's Y at 2.41 Å, hydrogen-bonded, with 1 Y–O bond of the slab opened; the search also met a lower product of a reaction, at -1.14 eV in r²SCAN+rVV10; its class is unchecked against measurements", "r²SCAN+rVV10": -1.07, "rev-vdW-DF2": -0.98, "RPBE-D3": -0.91, "HSE06-D3": -1.08, "ωB97M-V": -1.0}], "agreement": {"margin": 0.05, "all methods": {"on_each_member's_sign": {"agree": 4, "disagree": 0}, "on_each_pair's_order": {"agree": 4, "disagree": 0, "too_close_to_tell": 2}}, "rev-vdW-DF2 against r²SCAN+rVV10": {"on_each_member's_sign": {"agree": 4, "disagree": 0}, "on_each_pair's_order": {"agree": 4, "disagree": 0, "too_close_to_tell": 2}, "mean_difference": 0.0975, "mean_absolute_difference_as_percent_of_the_mean_size": 9.6, "mean_absolute_difference_in_changes_between_members_as_percent_of_their_mean_size": 10.0}, "RPBE-D3 against r²SCAN+rVV10": {"on_each_member's_sign": {"agree": 4, "disagree": 0}, "on_each_pair's_order": {"agree": 4, "disagree": 0, "too_close_to_tell": 2}, "mean_difference": 0.175, "mean_absolute_difference_as_percent_of_the_mean_size": 17.2, "mean_absolute_difference_in_changes_between_members_as_percent_of_their_mean_size": 25.7}, "HSE06-D3 against r²SCAN+rVV10": {"on_each_member's_sign": {"agree": 4, "disagree": 0}, "on_each_pair's_order": {"agree": 4, "disagree": 0, "too_close_to_tell": 2}, "mean_difference": 0.0175, "mean_absolute_difference_as_percent_of_the_mean_size": 3.2, "mean_absolute_difference_in_changes_between_members_as_percent_of_their_mean_size": 41.4}, "ωB97M-V against r²SCAN+rVV10": {"on_each_member's_sign": {"agree": 4, "disagree": 0}, "on_each_pair's_order": {"agree": 4, "disagree": 0, "too_close_to_tell": 2}, "mean_difference": 0.0375, "mean_absolute_difference_as_percent_of_the_mean_size": 3.7, "mean_absolute_difference_in_changes_between_members_as_percent_of_their_mean_size": 27.1}}}]}